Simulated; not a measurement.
{"series": "Ordered monolayers: R–NH₂ → RNH₂*; bare Co(0001); 3.81 molecules per nm²", "what_changes": "the tail", "about": "These values are gathered from the members' own records, and the series may have further members that aren't given here. A pair of members is compared in the methods that have both. The methods disagree on it if two put it in opposite orders, each by more than any stated margin, and it's otherwise too close to tell if one is within that margin. Signs are counted likewise. A percentage is null where the mean size is within the margin. Agreement between methods doesn't show that they're right.", "quantities": [{"quantity": "the energy of the equation, per molecule, in eV", "methods_and_checks": ["Plane-wave PAW DFT in VASP 6.6.1, at 0 K with no vibrations. rev-vdW-DF2 relaxed the structures, and r²SCAN+rVV10, optB88-vdW and BEEF-vdW are single points on those. These calculations missed our marks against measured monolayers, as their changes of work function are off by 69 to 87%, mostly too negative, and their energies are unchecked. A second, harder search of 55 random layers found a packing over 0.1 eV lower for 3 of them, by up to 0.3 eV (16%). It moved their changes of work function, which depend strongly on the packing, by about 0.14 eV (12%) on average, and by up to 1.6 eV."], "members": [{"member": "R = butyl", "rev-vdW-DF2": -1.08, "r²SCAN+rVV10": -1.16, "optB88-vdW": -1.2, "BEEF-vdW": -0.56}, {"member": "R = phenyl", "note": "Not every molecule has a bond to the face, going by distances. A ring has leant over, and binds the metal through its own carbons, so its values are unlike an upright layer's, which in BEEF-vdW is often the lower.", "rev-vdW-DF2": -1.25, "r²SCAN+rVV10": -1.09, "optB88-vdW": -1.2, "BEEF-vdW": -0.35}, {"member": "R = octyl", "rev-vdW-DF2": -1.41, "r²SCAN+rVV10": -1.51, "optB88-vdW": -1.69, "BEEF-vdW": -0.77}, {"member": "R = 1H,1H,2H,2H-perfluorodecyl", "rev-vdW-DF2": -1.55, "r²SCAN+rVV10": -1.86, "optB88-vdW": -2.09, "BEEF-vdW": -1.34}, {"member": "R = dodecyl", "rev-vdW-DF2": -1.73, "r²SCAN+rVV10": -1.85, "optB88-vdW": -2.14, "BEEF-vdW": -0.93}, {"member": "R = octadecyl", "rev-vdW-DF2": -2.21, "r²SCAN+rVV10": -2.37, "optB88-vdW": -2.84, "BEEF-vdW": -1.18}], "agreement": {"margin": 0.1, "all methods": {"on_each_member's_sign": {"agree": 6, "disagree": 0}, "on_each_pair's_order": {"agree": 12, "disagree": 3}}, "r²SCAN+rVV10 against rev-vdW-DF2": {"on_each_member's_sign": {"agree": 6, "disagree": 0}, "on_each_pair's_order": {"agree": 13, "disagree": 0, "too_close_to_tell": 2}, "mean_difference": -0.102, "mean_absolute_difference_as_percent_of_the_mean_size": 10.1, "mean_absolute_difference_in_changes_between_members_as_percent_of_their_mean_size": 36.1}, "optB88-vdW against rev-vdW-DF2": {"on_each_member's_sign": {"agree": 6, "disagree": 0}, "on_each_pair's_order": {"agree": 13, "disagree": 0, "too_close_to_tell": 2}, "mean_difference": -0.322, "mean_absolute_difference_as_percent_of_the_mean_size": 22.0, "mean_absolute_difference_in_changes_between_members_as_percent_of_their_mean_size": 66.3}, "BEEF-vdW against rev-vdW-DF2": {"on_each_member's_sign": {"agree": 6, "disagree": 0}, "on_each_pair's_order": {"agree": 12, "disagree": 3}, "mean_difference": 0.683, "mean_absolute_difference_as_percent_of_the_mean_size": 44.4, "mean_absolute_difference_in_changes_between_members_as_percent_of_their_mean_size": 74.7}}}, {"quantity": "the change of work function, in eV", "methods_and_checks": ["Plane-wave PAW DFT in VASP 6.6.1, at 0 K with no vibrations. rev-vdW-DF2 relaxed the structures, and r²SCAN+rVV10, optB88-vdW and BEEF-vdW are single points on those. These calculations missed our marks against measured monolayers, as their changes of work function are off by 69 to 87%, mostly too negative, and their energies are unchecked. A second, harder search of 55 random layers found a packing over 0.1 eV lower for 3 of them, by up to 0.3 eV (16%). It moved their changes of work function, which depend strongly on the packing, by about 0.14 eV (12%) on average, and by up to 1.6 eV."], "members": [{"member": "R = butyl", "rev-vdW-DF2": -2.58, "r²SCAN+rVV10": -2.67, "optB88-vdW": -2.56, "BEEF-vdW": -2.49}, {"member": "R = phenyl", "note": "Not every molecule has a bond to the face, going by distances. A ring has leant over, and binds the metal through its own carbons, so its values are unlike an upright layer's, which in BEEF-vdW is often the lower.", "rev-vdW-DF2": -2.16, "r²SCAN+rVV10": -2.29, "optB88-vdW": -2.15, "BEEF-vdW": -2.01}, {"member": "R = octyl", "rev-vdW-DF2": -2.59, "r²SCAN+rVV10": -2.68, "optB88-vdW": -2.57, "BEEF-vdW": -2.52}, {"member": "R = 1H,1H,2H,2H-perfluorodecyl", "rev-vdW-DF2": -1.57, "r²SCAN+rVV10": -1.65, "optB88-vdW": -1.56, "BEEF-vdW": -1.44}, {"member": "R = dodecyl", "rev-vdW-DF2": -2.59, "r²SCAN+rVV10": -2.66, "optB88-vdW": -2.58, "BEEF-vdW": -2.52}, {"member": "R = octadecyl", "rev-vdW-DF2": -2.58, "r²SCAN+rVV10": -2.66, "optB88-vdW": -2.57, "BEEF-vdW": -2.51}], "agreement": {"margin": 0.3, "all methods": {"on_each_member's_sign": {"agree": 6, "disagree": 0}, "on_each_pair's_order": {"agree": 9, "disagree": 0, "too_close_to_tell": 6}}, "r²SCAN+rVV10 against rev-vdW-DF2": {"on_each_member's_sign": {"agree": 6, "disagree": 0}, "on_each_pair's_order": {"agree": 9, "disagree": 0, "too_close_to_tell": 6}, "mean_difference": -0.09, "mean_absolute_difference_as_percent_of_the_mean_size": 3.8, "mean_absolute_difference_in_changes_between_members_as_percent_of_their_mean_size": 5.3}, "optB88-vdW against rev-vdW-DF2": {"on_each_member's_sign": {"agree": 6, "disagree": 0}, "on_each_pair's_order": {"agree": 9, "disagree": 0, "too_close_to_tell": 6}, "mean_difference": 0.0133, "mean_absolute_difference_as_percent_of_the_mean_size": 0.6, "mean_absolute_difference_in_changes_between_members_as_percent_of_their_mean_size": 1.3}, "BEEF-vdW against rev-vdW-DF2": {"on_each_member's_sign": {"agree": 6, "disagree": 0}, "on_each_pair's_order": {"agree": 9, "disagree": 0, "too_close_to_tell": 6}, "mean_difference": 0.0967, "mean_absolute_difference_as_percent_of_the_mean_size": 4.1, "mean_absolute_difference_in_changes_between_members_as_percent_of_their_mean_size": 9.4}}}]}